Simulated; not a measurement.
{"step": "RuH2(PF3)* → RuH(PF3)* + H*", "face": "CsCl-type RuSi(110)", "method": "r²SCAN+rVV10 single points in two plane-wave PAW programs, our DFT code and VASP 6.6.1 (at 600 eV, mostly on its GW or hard potentials, with real-space projectors and from a rough start in RPBE), on a saddle and the minima on its two sides, as rev-vdW-DF2 made them from a learned potential's path. They share the slab of 64 atoms, the k-mesh and the smearing. Both values are without spin, so that they can be compared. rev-vdW-DF2 found no moment at the saddle, though r²SCAN may have a lower, magnetic state. The minima needn't be the lowest states of the reactants and products, and a star marks what is adsorbed. This tests the programs, and says nothing of the functional's own error.", "bonded": {"before": "Ru to 2 Ru and 2 Si; H to 1 Ru (×2)", "top": "Ru to 2 Ru and 2 Si; H to 1 Ru (×2)", "after": "Ru to 2 Ru and 2 Si; H to 1 Ru (×2)"}, "top_above_the_minimum_before_it_eV": {"our DFT code": -0.009, "VASP": -0.008, "difference": "0.001 eV, of values near zero"}, "top_above_the_minimum_after_it_eV": {"our DFT code": 0.284, "VASP": 0.283, "difference": "0.001 eV, 0.4% of their mean size"}, "run_times": ["r²SCAN+rVV10 single point on a slab in our DFT code, with a search for lower electronic states, 3 runs (71 atoms): 133 to 198 s each on 16 vCPUs (Intel Xeon)."]}